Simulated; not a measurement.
{"title": "Diffusion of Na through Ti₂N, as an interstitial", "series": ["Guests in Ti₂N, between the sites", "Na in conducting nitrides, between the sites"], "method": "Plane-wave PAW DFT in our DFT code, in a neutral periodic cell of the ideal crystal, of fixed size, at 0 K, with no zero-point energy or spin–orbit coupling. The learned potential PET-MAD-S 1.6 proposed starting structures, and gives none of the values. r²SCAN relaxed them with quicker settings: a 2×2×2 k-mesh, a smearing of 0.2 eV, coarser grids, larger cores for a host's late metals, and plane waves that fade out around 390 eV. r²SCAN's energies are single points at those structures, on a 6×6×6 mesh (interpolated from a coarser one) with that cutoff at 510 eV and a search for lower electronic and magnetic states, and are extrapolated from a smearing of 0.1 eV to none. PBEsol, RPBE and optB86b-vdW gave single points on the coarse mesh, with spin only where r²SCAN has moments and with those structures stretched to each one's own lattice, and take r²SCAN's correction for the mesh.", "search": "The potential found 9 forms and tried 42 paths between them. r²SCAN then made 10 relaxations, screened the saddles that could matter by single points, and made 2 climbing-image elastic bands, from bent starts. No saddle's vibrations were calculated. The search lets the guest push out a host atom that stays near, but adds no other defect to the ideal crystal. This is diffusion through the perfect lattice, while in a real film grain boundaries are often much faster.", "definitions": "The migration barrier is the highest saddle of the lowest path found on which the guest can travel without end, over the defect's lowest form. The highest saddle over the guest's own element is the solution energy plus the barrier. The guest comes from body-centred cubic Na. A relaxation volume is by how much the defect would swell the crystal at a fixed shape (which the bulk modulus also assumes), and directions are on the conventional cell's three axes.", "known_errors": "Interstitials' barriers in compounds haven't been checked against measurements. In tests, a final mesh 1.6 times as dense moved 9 barriers by 0.01 eV on average (0.4% of their size, and 0.03 eV at most), and 21 vacancies' formation energies by 0.03 eV on average (1.4% of their size, and 0.13 eV at most). Cells of twice the size moved 14 barriers by 0.09 eV on average (3.0% of their size, and 0.39 eV at most), and 12 vacancies' formation energies by 0.07 eV on average (2.3% of their size, and 0.29 eV at most). VASP in our DFT code's place moved 7 barriers by 0.01 eV on average (0.3% of their size, and 0.02 eV at most), and 4 vacancies' formation energies by 0.01 eV on average (0.3% of their size, and 0.02 eV at most). The search can miss a lower path or form. Of 53 routes that a test searched again, twice as hard and with other potentials, 4 ended with a saddle or a resting form over 0.1 eV lower, and 2 with one that much higher, by up to 23% of the barrier. ", "host": {"name": "Ti₂N", "structure": "anti-rutile", "space_group": "P4_2/mnm (136)", "r²SCAN lattice constants, Å": [4.935, 4.935, 3.023], "r²SCAN bulk modulus, GPa": 217, "supercell": "96 sites, at least 11.57 Å from their images", "formation energy, eV per atom": {"r²SCAN": -1.47, "PBEsol": -1.47, "RPBE": -1.18, "optB86b-vdW": -1.45}, "r²SCAN chemical potentials, in eV from the pure elements'": {"Ti-rich": {"Ti": 0.0, "N": -4.4}, "N-rich": {"Ti": -2.2, "N": 0.0}}}, "values": {"migration barrier, eV": {"r²SCAN": 0.07, "PBEsol": 0.08, "RPBE": 0.08, "optB86b-vdW": 0.08}, "solution energy, eV": {"r²SCAN": 6.16, "PBEsol": 6.07, "RPBE": 6.17, "optB86b-vdW": 5.86}, "highest saddle over the guest's own element, eV": {"r²SCAN": 6.23, "PBEsol": 6.15, "RPBE": 6.25, "optB86b-vdW": 5.94}, "directions": "That barrier is for travel along [0 0 1] or any equivalent.", "migration barrier in all three dimensions, eV": {"r²SCAN": 2.3, "PBEsol": 2.53, "RPBE": 2.37, "optB86b-vdW": 2.5}, "agreement": "r²SCAN, PBEsol, RPBE and optB86b-vdW put the migration barrier from 0.07 to 0.08 eV, a spread of 14% of r²SCAN's value."}, "rates": {"about": "Each is log₁₀ of a rate in s⁻¹, as ν exp(−E/kT) with that functional's energy. ν is 2.8 THz, the frequency in a sine-shaped well of the limiting hop's r²SCAN height, length and mass. That leaves out the entropy and the number of equivalent hops, which can add two or more decades, and an error of 0.1 eV is 0.75 decades at 400 °C. Where the barrier is under a few kT, this law doesn't hold.", "one interstitial's passages over the highest saddle": {"100 °C": {"r²SCAN": 11.4, "PBEsol": 11.3, "RPBE": 11.4, "optB86b-vdW": 11.4}, "400 °C": {"r²SCAN": 11.9, "PBEsol": 11.8, "RPBE": 11.9, "optB86b-vdW": 11.8}, "800 °C": {"r²SCAN": 12.1, "PBEsol": 12.1, "RPBE": 12.1, "optB86b-vdW": 12.1}}}, "the lowest form, in r²SCAN": {"form": "The guest lies off the sites, 1.93 Å from the nearest.", "guest's nearest atoms' distances, Å": {"Ti": [2.33, 2.34, 2.34, 2.34, 2.89, 2.89, 2.9, 2.9], "N": [2.53, 2.53, 2.53, 2.54]}, "guest's moment, μB": 0.0, "relaxation volume, Å³": 10.9, "atoms around the guest (x y z from it, Å)": "Ti 1.76 -1.27 0.86; Ti 1.27 1.76 -0.87; Ti -1.27 -1.76 -0.87; Ti -1.76 1.27 0.86; N -0.03 -2.43 0.72; N 2.43 -0.03 -0.73; N 0.03 2.43 0.72; N -2.43 0.03 -0.72; Ti -1.01 -1.48 2.27; Ti 1.01 1.48 2.27; Ti 1.48 -1.01 -2.28; Ti -1.48 1.01 -2.28; N 2.50 -0.01 2.28; N -2.51 0.01 2.28; N -0.01 -2.50 -2.29; N 0.01 2.51 -2.29"}, "the highest saddle, in r²SCAN": {"on a hop in which": "the guest moves 1.5 Å", "guest's nearest atoms' distances, Å": {"Ti": [2.27, 2.27, 2.54, 2.54, 2.54, 2.54], "N": [2.42, 2.42, 2.89, 2.89, 2.89, 2.89]}, "guest's moment, μB": 0.0, "relaxation volume, Å³": 11.0, "atoms around the guest (x y z from it, Å)": "Ti 1.35 -1.83 0.00; Ti -1.35 1.83 0.00; N -2.42 -0.03 0.00; N 2.42 0.04 0.00; Ti -1.62 -1.13 1.60; Ti -1.62 -1.13 -1.60; Ti 1.62 1.13 1.60; Ti 1.62 1.13 -1.60; N 0.02 -2.48 1.49; N 0.02 -2.48 -1.49; N -0.02 2.48 1.49; N -0.02 2.48 -1.49; Ti 0.99 -1.45 3.00; Ti 0.99 -1.45 -3.00; Ti -0.99 1.46 3.00; Ti -0.99 1.46 -3.00"}, "path": {"about": "Energies here are r²SCAN's with the quicker settings, over form A, which is the lowest with the final ones. These hops can be repeated without end, and each round advances the guest by 1.51 Å along [0 0 1] on average.", "forms": {"A": {"energy, eV": 0.0, "form": "The guest lies off the sites, 1.93 Å from the nearest."}}, "hops": [{"from": "A", "to": "A", "in which": "the guest moves 1.5 Å", "top, eV": 0.08}]}, "run_times": ["r²SCAN relaxation of the perfect supercell, in our DFT code (96 atoms): 59 s on 16 vCPUs (AMD EPYC).", "r²SCAN single points at the full cutoff, on the fine mesh with a search for lower electronic states, and on the coarse mesh, in our DFT code, 4 runs (96 to 97 atoms): 494 to 1,628 s each on 16 vCPUs (AMD EPYC, Intel Xeon).", "single points in PBEsol, RPBE, optB86b-vdW, in our DFT code, 2 runs (96 to 97 atoms): 85 to 1,291 s each on 8 vCPUs (AMD EPYC, Intel Xeon).", "relaxations of a reference crystal or molecule in each functional, in our DFT code, 8 runs (2 to 6 atoms): 7 to 43 s each on 8 vCPUs (AMD EPYC).", "a search for forms and paths with the learned potential PET-MAD-S 1.6, which only proposes structures (97 atoms): 624 s on 8 vCPUs (AMD EPYC).", "a stretch of the search for the lowest path, which is many r²SCAN relaxations and elastic bands, in our DFT code, 2 runs (97 atoms): 217 to 2,727 s each on 16 vCPUs (AMD EPYC, Intel Xeon)."]}